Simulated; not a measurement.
{"formula": "CrCmO4Cl", "space_group": "C2/m", "property": "effective masses", "method": {"name": "r²SCAN without spin–orbit coupling or phonons, as the bare bands' conductivity masses, averaged over each edge's carriers at 300 K", "program": "The DFT code and BoltzTraP2 26.3.1", "known_error": "We have no test on magnets or on bands as narrow as its electrons', whose masses depend strongly on the functional, and whose real carriers often hop as small polarons."}, "notes": ["A carrier's mass is the harmonic mean over directions.", "The distance to the next band is the least at one k-point, among the states within 0.1 eV of the edge.", "The moments are held in their order, which a real crystal may have lost at 300 K. Another order, even of nearly the same energy, can halve or double a heavy mass.", "Values are capped at 50 mₑ. A heavier mass is only rough, and the interpolation's noise can make it far too light.", "In reality an actinide's 5f bands are much changed by spin–orbit coupling and by correlation, which are left out, so the figures for any edge that is made of them are only a rough guide.", "Coordinates of k are in the reciprocal axes of the conventional cell.", "The remaining notes are on the crystal's structure and ground state.", "Nearly all the compounds of Cm from which the hull is built are copies of like elements' compounds, so a missing competing phase is likelier than usual.", "The gap in r²SCAN is typically 20 to 30% too narrow, by our tests.", "With spin–orbit coupling a gap in r²SCAN is usually too narrow, so it needn't be nearer the real one than the gap without.", "r²SCAN can choose the wrong magnetic order, or give one to a crystal that really has none."], "caution": "Some of these results are doubtful; see the notes after them.", "structure": {"cell": {"a": 10.086, "b": 7.274, "c": 6.717, "beta": 104.93}, "sites": [["Cr", "4i", 0.1377, 0, 0.2665], ["Cm", "4i", 0.2752, 0, 0.8792], ["Cl", "4i", 0.4821, 0, 0.2397], ["O", "4i", 0.0266, 0, 0.7656], ["O", "4i", 0.2136, 0, 0.5095], ["O", "8j", 0.1858, 0.1792, 0.1461]], "relaxed_in": "r²SCAN", "starting_structure": "a guess, made by putting other elements into another crystal's structure, with its cell estimated from like compounds, by learned potentials and a fit to DFT's volumes"}, "values": {"electron_mass_mₑ": 3.1, "electron_masses_by_direction_mₑ": {"at 20° from c": 2.4, "at 2° from [101]": 3.0, "along b": 4.3}, "electron_density_of_states_mass_mₑ": 3.0, "effective_density_of_conduction_states_at_300_K_per_cm3": 1.3e+20, "conduction_bottom_at": "zone-boundary point k = (0, 0, 0.5)", "distance_to_the_next_conduction_band_of_its_spin_eV": 0.06, "hole_mass_mₑ": 2.0, "hole_masses_by_direction_mₑ": {"along c": 0.68, "along b": "over 50", "normal to the bc plane": "over 50"}, "hole_density_of_states_mass_mₑ": 10, "effective_density_of_valence_states_at_300_K_per_cm3": 8.1e+20, "valence_top_at": "zone-boundary point k = (0.5, 0.5, 0)", "distance_to_the_next_valence_band_of_its_spin_eV": 0.32}, "ground_state": {"method": "r²SCAN", "program": "dft", "energy_above_hull_meV_per_atom": 0, "magnetic_order": "antiferromagnetic"}, "notes_on_the_results": {"notes": ["Holes, whose edge lies at the zone-boundary point k = (0.5, 0.5, 0): 0.68 mₑ along c, 150 along b and 300 normal to the bc plane, with a harmonic mean of 2.04. Their density-of-states mass, with all bands and valleys, is 10.1 mₑ. At the edge's own wavevector, the next band of its spin lies 0.51 eV lower. Among the states within 0.1 eV of the edge, that vertical distance falls to about 0.32 eV.", "HSE06 puts the valence top near k = (0, 0.58, 0), so the holes' masses may differ from these."]}, "run_times": {"this_property": ["r²SCAN single point with band energies, 5 runs (14 atoms, 180 k-points, spin-polarised): from 1.9 min (bands at 72 k-points) to 3.3 min (bands at 320 k-points) on 16 vCPUs (Intel Xeon), summing to 13 min.", "BoltzTraP2, band interpolation and Boltzmann transport (14 atoms, 12 bands, 575 irreducible k-points): 14 s on 4 vCPUs (Intel Xeon).", "Together these used 3.4 vCPU-hours."]}}